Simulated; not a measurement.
{"series": "Whole layers of Pb", "what_changes": "the substrate", "about": "These values are gathered from the members' own records, and the series may have further members that aren't given here. A pair of members is compared in the methods that have both. The methods disagree on it if two put it in opposite orders, each by more than any stated margin, and it's otherwise too close to tell if one is within that margin. Signs are counted likewise. A percentage is null where the mean size is within the margin. Agreement between methods doesn't show that they're right.", "quantities": [{"quantity": "layer 1's energy per atom over the bulk metal, in eV", "methods_and_checks": ["Slab DFT in our DFT code, on pseudomorphic layers in the face's smallest cell, whose stacking r²SCAN+rVV10 chose and each method relaxed (VASP's values are single points). A negative first layer wets. This method missed our own mark against measurements. In r²SCAN+rVV10 the first layer's sign gave the observed growth in 29 of 35 pairs, and wrongly said 'wets' in 1 and 'does not wet' in 5, while guessing that metals alone are wetted gets 29. Most of the latter misses are cobalt's. Real growth needn't be in equilibrium, and no nitride or carbide was among those pairs. On twelve of their own faces, metals' layers, which should be zero, were within 0.04 eV of it (about 1% of their cohesive energies). The smallest cell can hold a layer that isn't stable. "], "members": [{"member": "Mg(0001)", "note": "Its own record lists doubts.", "r²SCAN+rVV10": -0.03, "PBEsol": -0.06, "rev-vdW-DF2": 0.02, "RPBE": -0.05}, {"member": "Mo(100)", "note": "Its own record lists doubts.", "r²SCAN+rVV10": -1.26, "PBEsol": -1.17, "rev-vdW-DF2": -1.09, "RPBE": -0.98}, {"member": "Nb(100)", "note": "Its own record lists doubts.", "r²SCAN+rVV10": -1.13, "PBEsol": -1.05, "rev-vdW-DF2": -0.98, "RPBE": -0.9}, {"member": "W(100)", "note": "Its own record lists doubts.", "r²SCAN+rVV10": -1.46, "PBEsol": -1.34, "rev-vdW-DF2": -1.24, "RPBE": -1.17}, {"member": "Zr(0001)", "note": "Its own record lists doubts.", "r²SCAN+rVV10": -0.87, "PBEsol": -0.77, "rev-vdW-DF2": -0.71, "RPBE": -0.72}, {"member": "bare TaC(100)", "note": "Its own record lists doubts.", "r²SCAN+rVV10": -0.03, "PBEsol": 0.02, "rev-vdW-DF2": 0.01, "RPBE": 0.16}, {"member": "bare ZrN(100)", "note": "Its own record lists doubts.", "r²SCAN+rVV10": -0.02, "PBEsol": 0.07, "rev-vdW-DF2": 0.04, "RPBE": 0.16}, {"member": "monolayer MoS₂", "note": "Its own record lists doubts.", "r²SCAN+rVV10": 0.51, "PBEsol": 0.56, "rev-vdW-DF2": 0.51}, {"member": "monolayer WSe₂", "note": "Its own record lists doubts.", "r²SCAN+rVV10": 0.5, "PBEsol": 0.52, "rev-vdW-DF2": 0.47}, {"member": "monolayer WS₂", "note": "Its own record lists doubts.", "r²SCAN+rVV10": 0.54, "PBEsol": 0.57, "rev-vdW-DF2": 0.52}], "agreement": {"margin": 0.04, "all methods": {"on_each_member's_sign": {"agree": 7, "disagree": 0, "too_close_to_tell": 3}, "on_each_pair's_order": {"agree": 39, "disagree": 0, "too_close_to_tell": 6}}, "PBEsol against r²SCAN+rVV10": {"on_each_member's_sign": {"agree": 7, "disagree": 0, "too_close_to_tell": 3}, "on_each_pair's_order": {"agree": 39, "disagree": 0, "too_close_to_tell": 6}, "mean_difference": 0.06, "mean_absolute_difference_as_percent_of_the_mean_size": 10.4, "mean_absolute_difference_in_changes_between_members_as_percent_of_their_mean_size": 5.7}, "rev-vdW-DF2 against r²SCAN+rVV10": {"on_each_member's_sign": {"agree": 7, "disagree": 0, "too_close_to_tell": 3}, "on_each_pair's_order": {"agree": 39, "disagree": 0, "too_close_to_tell": 6}, "mean_difference": 0.08, "mean_absolute_difference_as_percent_of_the_mean_size": 14.2, "mean_absolute_difference_in_changes_between_members_as_percent_of_their_mean_size": 11.5}, "RPBE against r²SCAN+rVV10": {"on_each_member's_sign": {"agree": 4, "disagree": 0, "too_close_to_tell": 3}, "on_each_pair's_order": {"agree": 18, "disagree": 0, "too_close_to_tell": 3}, "mean_difference": 0.186, "mean_absolute_difference_as_percent_of_the_mean_size": 27.9, "mean_absolute_difference_in_changes_between_members_as_percent_of_their_mean_size": 15.7}}}, {"quantity": "layer 2's energy per atom over the bulk metal, in eV", "methods_and_checks": ["Slab DFT in our DFT code, on pseudomorphic layers in the face's smallest cell, whose stacking r²SCAN+rVV10 chose and each method relaxed (VASP's values are single points). A negative first layer wets. This method missed our own mark against measurements. In r²SCAN+rVV10 the first layer's sign gave the observed growth in 29 of 35 pairs, and wrongly said 'wets' in 1 and 'does not wet' in 5, while guessing that metals alone are wetted gets 29. Most of the latter misses are cobalt's. Real growth needn't be in equilibrium, and no nitride or carbide was among those pairs. On twelve of their own faces, metals' layers, which should be zero, were within 0.04 eV of it (about 1% of their cohesive energies). The smallest cell can hold a layer that isn't stable. "], "members": [{"member": "Mg(0001)", "note": "Its own record lists doubts.", "r²SCAN+rVV10": 0.28, "PBEsol": 0.27, "rev-vdW-DF2": 0.29, "RPBE": 0.28}, {"member": "Mo(100)", "note": "Its own record lists doubts.", "r²SCAN+rVV10": -0.07, "PBEsol": 0.04, "rev-vdW-DF2": 0.07, "RPBE": 0.12}, {"member": "Nb(100)", "note": "Its own record lists doubts.", "r²SCAN+rVV10": -0.03, "PBEsol": 0.06, "rev-vdW-DF2": 0.05, "RPBE": 0.08}, {"member": "W(100)", "note": "Its own record lists doubts.", "r²SCAN+rVV10": -0.02, "PBEsol": 0.08, "rev-vdW-DF2": 0.11, "RPBE": 0.16}, {"member": "Zr(0001)", "note": "Its own record lists doubts.", "r²SCAN+rVV10": 0.13, "PBEsol": 0.25, "rev-vdW-DF2": 0.27, "RPBE": 0.28}, {"member": "bare TaC(100)", "note": "Its own record lists doubts.", "r²SCAN+rVV10": 0.09, "PBEsol": 0.14, "rev-vdW-DF2": 0.16, "RPBE": 0.19}, {"member": "bare ZrN(100)", "note": "Its own record lists doubts.", "r²SCAN+rVV10": -0.06, "PBEsol": 0.05, "rev-vdW-DF2": 0.04, "RPBE": 0.06}, {"member": "monolayer MoS₂", "note": "Its own record lists doubts.", "r²SCAN+rVV10": 0.09, "PBEsol": 0.13, "rev-vdW-DF2": 0.16}, {"member": "monolayer WSe₂", "note": "Its own record lists doubts.", "r²SCAN+rVV10": -0.13, "PBEsol": -0.1, "rev-vdW-DF2": -0.06}, {"member": "monolayer WS₂", "note": "Its own record lists doubts.", "r²SCAN+rVV10": 0.1, "PBEsol": 0.14, "rev-vdW-DF2": 0.17}], "agreement": {"margin": 0.04, "all methods": {"on_each_member's_sign": {"agree": 6, "disagree": 2, "too_close_to_tell": 2}, "on_each_pair's_order": {"agree": 31, "disagree": 0, "too_close_to_tell": 14}}, "PBEsol against r²SCAN+rVV10": {"on_each_member's_sign": {"agree": 6, "disagree": 1, "too_close_to_tell": 3}, "on_each_pair's_order": {"agree": 32, "disagree": 0, "too_close_to_tell": 13}, "mean_difference": 0.068, "mean_absolute_difference_as_percent_of_the_mean_size": 70.0, "mean_absolute_difference_in_changes_between_members_as_percent_of_their_mean_size": 36.2}, "rev-vdW-DF2 against r²SCAN+rVV10": {"on_each_member's_sign": {"agree": 6, "disagree": 1, "too_close_to_tell": 3}, "on_each_pair's_order": {"agree": 32, "disagree": 0, "too_close_to_tell": 13}, "mean_difference": 0.088, "mean_absolute_difference_as_percent_of_the_mean_size": 88.0, "mean_absolute_difference_in_changes_between_members_as_percent_of_their_mean_size": 32.4}, "RPBE against r²SCAN+rVV10": {"on_each_member's_sign": {"agree": 3, "disagree": 2, "too_close_to_tell": 2}, "on_each_pair's_order": {"agree": 12, "disagree": 0, "too_close_to_tell": 9}, "mean_difference": 0.121, "mean_absolute_difference_as_percent_of_the_mean_size": 125.0, "mean_absolute_difference_in_changes_between_members_as_percent_of_their_mean_size": 49.7}}}, {"quantity": "the first layer buried under the substrate's top one, over lying on it, in eV per atom", "methods_and_checks": ["Slab DFT in our DFT code, on pseudomorphic layers in the face's smallest cell, whose stacking r²SCAN+rVV10 chose and each method relaxed (VASP's values are single points). A negative first layer wets. This method missed our own mark against measurements. In r²SCAN+rVV10 the first layer's sign gave the observed growth in 29 of 35 pairs, and wrongly said 'wets' in 1 and 'does not wet' in 5, while guessing that metals alone are wetted gets 29. Most of the latter misses are cobalt's. Real growth needn't be in equilibrium, and no nitride or carbide was among those pairs. On twelve of their own faces, metals' layers, which should be zero, were within 0.04 eV of it (about 1% of their cohesive energies). The smallest cell can hold a layer that isn't stable. "], "members": [{"member": "Mg(0001)", "note": "Its own record lists doubts.", "r²SCAN+rVV10": 0.17, "PBEsol": 0.13, "rev-vdW-DF2": 0.11, "RPBE": 0.2}, {"member": "Mo(100)", "note": "Its own record lists doubts.", "r²SCAN+rVV10": 3.37, "PBEsol": 3.52, "rev-vdW-DF2": 3.49, "RPBE": 3.41}, {"member": "Nb(100)", "note": "Its own record lists doubts.", "r²SCAN+rVV10": 2.39, "PBEsol": 2.4, "rev-vdW-DF2": 2.45, "RPBE": 2.47}, {"member": "W(100)", "note": "Its own record lists doubts.", "r²SCAN+rVV10": 4.65, "PBEsol": 4.48, "rev-vdW-DF2": 4.38, "RPBE": 4.37}, {"member": "Zr(0001)", "note": "Its own record lists doubts.", "r²SCAN+rVV10": 0.6, "PBEsol": 0.69, "rev-vdW-DF2": 0.74, "RPBE": 0.77}], "agreement": {"margin": 0.04, "all methods": {"on_each_member's_sign": {"agree": 5, "disagree": 0}, "on_each_pair's_order": {"agree": 10, "disagree": 0}}, "PBEsol against r²SCAN+rVV10": {"on_each_member's_sign": {"agree": 5, "disagree": 0}, "on_each_pair's_order": {"agree": 10, "disagree": 0}, "mean_difference": 0.008, "mean_absolute_difference_as_percent_of_the_mean_size": 4.1, "mean_absolute_difference_in_changes_between_members_as_percent_of_their_mean_size": 6.6}, "rev-vdW-DF2 against r²SCAN+rVV10": {"on_each_member's_sign": {"agree": 5, "disagree": 0}, "on_each_pair's_order": {"agree": 10, "disagree": 0}, "mean_difference": -0.002, "mean_absolute_difference_as_percent_of_the_mean_size": 5.8, "mean_absolute_difference_in_changes_between_members_as_percent_of_their_mean_size": 8.5}, "RPBE against r²SCAN+rVV10": {"on_each_member's_sign": {"agree": 5, "disagree": 0}, "on_each_pair's_order": {"agree": 10, "disagree": 0}, "mean_difference": 0.008, "mean_absolute_difference_as_percent_of_the_mean_size": 5.4, "mean_absolute_difference_in_changes_between_members_as_percent_of_their_mean_size": 8.1}}}]}